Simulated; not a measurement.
{"material": "P2₁3 FeSi(110) on F-43m HfPdSn(110)", "family": "junctions of semiconductors and insulators", "design": {"substrate": "HfPdSn", "film": "FeSi", "fit": 1}, "method": "One abrupt interface between two stoichiometric slabs in vacuum, at 0 K, with the film strained to the substrate. Indices are on the axes of each space group's standard setting. Each crystal was relaxed beforehand in r²SCAN+rVV10 in VASP. The learned potential PET-MAD ranked its faces and endings, and with D3 chose the arrangement, and but for magnetic metals and some other magnets set the film's thinning and inner displacements and each slab's far face, which DFT holds as they are. r²SCAN+rVV10 in our DFT code (PAW, 480 eV, dipole correction) relaxed up to 6 Å on each side of the interface, and the same atoms of each slab alone, for up to three pairs of endings. The values are those of the pair with the highest work of separation less the cost of its two cuts, which is the potential's less what the bare slabs gain in DFT. Band edges are those of the unstrained bulk crystals in HSE06, plus any spin–orbit shift from r²SCAN in VASP, lined up by the atoms' potentials in each slab's middle, and followed to the interface along any field there.", "check_against_measurements": {"summary": "The valence offsets were compared with published measurements on 103 pairs, whatever face was measured, and the conduction offsets on 40, many of them derived from measured gaps. They were 0.91 and 0.93 eV off (root mean square). Half of the valence offsets were within 0.38 eV, but 19 missed by over 1 eV, and the worst by 3.9 eV. Sorted afterwards, those with a face that is said to be made neutral by a partly filled plane, or with a warning of a field, did no better than predicting no change, and those with a gap of over 6 eV were about 1.2 eV off. The work and the dipole are unchecked. About a fifth of the library was added after this comparison: most of its magnets, ordered alloys and semimetals, every crystal of over 24 atoms, and those with Pr, Nd or a noble gas.", "properties": {"valence offset": {"bar": "missed, with a mean error in a change of 0.92 eV, against a bar of 0.35 and 1.76 for predicting no change", "least_change_taken_as_resolved": "0.95 eV"}, "conduction offset": {"bar": "missed, with a mean error in a change of 0.70 eV, against a bar of 0.35 and 1.42 for predicting no change", "least_change_taken_as_resolved": "0.95 eV"}}}, "known_limit": "Our DFT code often warns that a k-mesh, which is shifted off Γ, lacks the crystal's symmetry. For 107 bulk crystals with that warning, the HSE06 gaps were within 0.1 eV of VASP's. Its effect on the slabs is untested.", "warnings": ["FeSi is taken to have no magnetic order, and so has no spin here, whether or not r²SCAN would give it a moment.", "Nothing tests how far the two crystals would react in time, or whether this interface could be grown. Other faces, endings or oxygen contents can give very different values."], "caution": "Some of these results are doubtful; see the notes after them.", "substrate": {"formula": "HfPdSn", "space_group": "F-43m", "lattice_lengths_A": [6.301, 6.301, 6.301], "face": "(110)", "cells_in_the_ending": 1, "outer_planes_before_relaxing": "HfPdSn, HfPdSn at 2.2 Å", "on_the_relaxed_bare_face": "each element's outermost atom lies at a depth of 0.0 Å for Sn, 0.3 Å for Pd and 0.3 Å for Hf", "hse06_gap_eV": 0.58, "r2scan_rvv10_gap_without_spin_orbit_coupling_eV": 0.48, "spin_orbit_coupling_included": true, "bare_ionisation_energy_eV": 4.67, "bare_electron_affinity_eV": 4.09}, "film": {"formula": "FeSi", "space_group": "P2_13", "lattice_lengths_A": [4.399, 4.399, 4.399], "face": "(110)", "cells_in_the_ending": 1, "outer_planes_before_relaxing": "Si, FeSi at 0.6 Å, Fe₂ at 1.3 Å, FeSi at 2.1 Å", "on_the_relaxed_bare_face": "each element's outermost atom lies at a depth of 0.0 Å for Si and 0.6 Å for Fe", "note": "The lattice lengths are the unstrained crystal's, and the bare levels the strained film's.", "hse06_gap_eV": 1.46, "r2scan_rvv10_gap_without_spin_orbit_coupling_eV": 0.33, "spin_orbit_coupling_included": false, "bare_ionisation_energy_eV": 5.97, "bare_electron_affinity_eV": 4.51}, "fit": "1 cell of FeSi(110) on 1 of HfPdSn(110), with [001] along [1-10], in 28.1 Å² and 94 atoms; the film is strained by +1.3% and +1.3% in the plane and −0.7% along its normal", "values": {"valence_offset_eV": -0.21, "conduction_offset_eV": 0.66, "work_of_separation_J_per_m2": 4.19, "shortest_distance_across_A": 2.47, "interface_dipole_eV": 1.09, "alignment": "straddling (type I), with the lower conduction edge in HfPdSn and the higher valence edge in HfPdSn"}, "standard_errors": {}, "definitions": {"valence_offset_eV": "The film's valence edge less the substrate's.", "conduction_offset_eV": "The film's conduction edge less the substrate's.", "work_of_separation_J_per_m2": "The energy to part the interface into two relaxed slabs, with the film still strained.", "shortest_distance_across_A": "The shortest distance between an atom of the substrate and one of the film.", "interface_dipole_eV": "How far joining raises the film's levels against the substrate's, from where a common vacuum level puts them."}, "search": ["the learned potential PET-MAD, with D3's dispersion, relaxed 32 placings, and has a work of separation of 4.15 J/m² for this one", "HfPdSn ends, before relaxing and in one cell of its face, in HfPdSn, HfPdSn at 2.2 Å", "FeSi ends, before relaxing and in one cell of its face, in Si, FeSi at 0.6 Å, Fe₂ at 1.3 Å, FeSi at 2.1 Å", "FeSi is chiral, and the search may have laid it in either hand"], "other_endings": [], "bonding": "shortest distance across 2.47 Å (Si–Pd, the film's atom first); contacts within 1.17 times their covalent radii and 0.7 Å of both atoms' shortest: Si–Pd 7.1 per nm² at 2.47–2.82 Å, Fe–Hf 7.1 per nm² at 2.48–3.00 Å, Fe–Sn 7.1 per nm² at 2.58–2.98 Å, Si–Sn 3.6 per nm² at 2.71 Å, Si–Hf 7.1 per nm² at 2.76–2.81 Å, Fe–Pd 7.1 per nm² at 2.88–2.90 Å", "structure": {"cell_A": [[4.456, 0.0, 0.0], [0.0, 6.301, 0.0], [0.0, 0.0, 60.48]], "symbols": "Hf Pd Sn Hf Pd Sn Hf Pd Sn Hf Pd Sn Hf Pd Sn Hf Pd Sn Hf Pd Sn Hf Pd Sn Hf Pd Sn Hf Pd Sn Si Fe Si Fe Fe Fe Si Si Si Fe Si Fe Fe Fe Si Si Si Fe Si Fe Fe Fe Si Si Si Fe Si Fe Fe Fe Si Si Si Fe Si Fe Fe Fe Si Si Si Fe Si Fe Fe Fe Si Si Si Fe Si Fe Fe Fe Si Si Si Fe Si Fe Fe Fe Si Si", "substrate_atoms": 30, "positions_from_the_learned_potential_A": [[2.23, 3.12, 7.68], [0.0, 1.55, 7.65], [2.23, 6.2, 7.37], [0.0, 0.0, 9.75], [2.23, 4.73, 9.82], [4.46, 3.16, 9.8], [2.23, 3.15, 12.03], [0.0, 1.58, 12.03], [2.23, 0.0, 12.03], [4.46, 0.0, 14.25], [2.23, 4.73, 14.25], [0.0, 3.15, 14.25], [2.23, 3.15, 16.48], [0.0, 1.58, 16.48], [2.23, 0.0, 16.48], [0.0, 0.0, 18.71], [2.23, 4.73, 18.71], [4.46, 3.15, 18.71], [2.23, 3.15, 20.94], [4.46, 1.58, 20.94], [2.23, 0.0, 20.94], [0.0, 6.29, 23.16], [2.22, 4.73, 23.17], [4.45, 3.16, 23.15], [2.22, 3.17, 25.38], [4.45, 1.56, 25.33], [2.24, 0.0, 25.4], [0.06, 6.28, 27.65], [2.26, 4.76, 27.71], [4.39, 3.15, 27.5], [0.15, 5.55, 53.11], [2.39, 5.01, 52.54], [3.66, 3.11, 52.5], [1.42, 2.61, 51.9], [3.66, 0.92, 51.75], [0.19, 4.78, 51.0], [1.48, 0.42, 51.23], [2.31, 4.12, 50.48], [0.09, 2.5, 50.1], [2.4, 1.8, 49.55], [3.73, 6.27, 49.54], [1.4, 5.68, 48.83], [3.63, 4.1, 48.67], [0.19, 1.67, 48.0], [1.5, 3.53, 48.0], [2.31, 0.95, 47.44], [0.08, 5.68, 47.02], [2.42, 4.96, 46.46], [3.73, 3.11, 46.45], [1.4, 2.53, 45.76], [3.63, 0.96, 45.62], [0.19, 4.83, 44.91], [1.51, 0.37, 44.92], [2.31, 4.1, 44.35], [0.08, 2.53, 43.93], [2.42, 1.81, 43.37], [3.73, 6.26, 43.36], [1.4, 5.68, 42.67], [3.63, 4.11, 42.53], [0.19, 1.67, 41.82], [1.51, 3.52, 41.83], [2.31, 0.95, 41.26], [0.08, 5.68, 40.84], [2.42, 4.96, 40.28], [3.73, 3.11, 40.28], [1.4, 2.53, 39.58], [3.63, 0.96, 39.44], [0.19, 4.83, 38.73], [1.51, 0.37, 38.74], [2.31, 4.1, 38.17], [0.08, 2.53, 37.75], [2.42, 1.81, 37.19], [3.73, 6.26, 37.19], [1.4, 5.68, 36.49], [3.63, 4.11, 36.35], [0.19, 1.67, 35.64], [1.51, 3.52, 35.65], [2.31, 0.95, 35.08], [0.08, 5.68, 34.66], [2.42, 4.97, 34.11], [3.73, 3.11, 34.11], [1.41, 2.54, 33.43], [3.63, 0.95, 33.27], [0.18, 4.83, 32.56], [1.5, 0.37, 32.57], [2.33, 4.13, 32.01], [0.06, 2.54, 31.65], [2.42, 1.83, 31.07], [3.72, 6.22, 30.94], [1.4, 5.69, 30.32], [3.65, 4.05, 30.17], [0.16, 1.62, 29.53], [1.47, 3.52, 29.69], [2.33, 0.97, 29.01]], "relaxed_positions_A": [[2.23, 3.12, 7.68], [0.0, 1.55, 7.65], [2.23, 6.2, 7.37], [0.0, 0.0, 9.75], [2.23, 4.73, 9.82], [4.46, 3.16, 9.8], [2.23, 3.15, 12.03], [0.0, 1.58, 12.03], [2.23, 0.0, 12.03], [4.46, 0.0, 14.25], [2.23, 4.73, 14.25], [0.0, 3.15, 14.25], [2.23, 3.15, 16.48], [0.0, 1.58, 16.48], [2.23, 0.0, 16.48], [0.0, 0.0, 18.71], [2.23, 4.73, 18.71], [4.46, 3.15, 18.71], [2.23, 3.15, 20.94], [4.46, 1.58, 20.94], [2.23, 0.0, 20.94], [0.0, 6.29, 23.16], [2.23, 4.73, 23.17], [4.45, 3.15, 23.15], [2.22, 3.16, 25.38], [4.47, 1.56, 25.33], [2.25, -0.0, 25.41], [0.07, 6.29, 27.71], [2.27, 4.79, 27.74], [4.41, 3.16, 27.48], [0.14, 5.55, 53.16], [2.39, 5.01, 52.59], [3.66, 3.11, 52.55], [1.42, 2.61, 51.95], [3.65, 0.92, 51.8], [0.19, 4.78, 51.05], [1.48, 0.42, 51.28], [2.31, 4.12, 50.53], [0.09, 2.5, 50.15], [2.4, 1.8, 49.6], [3.73, 6.27, 49.59], [1.4, 5.68, 48.88], [3.63, 4.1, 48.72], [0.19, 1.67, 48.04], [1.5, 3.53, 48.05], [2.3, 0.95, 47.49], [0.08, 5.68, 47.07], [2.41, 4.96, 46.51], [3.73, 3.11, 46.5], [1.4, 2.52, 45.81], [3.63, 0.96, 45.66], [0.19, 4.82, 44.96], [1.5, 0.37, 44.97], [2.3, 4.1, 44.4], [0.08, 2.53, 43.98], [2.41, 1.81, 43.42], [3.73, 6.26, 43.41], [1.4, 5.68, 42.72], [3.63, 4.11, 42.58], [0.19, 1.67, 41.87], [1.5, 3.52, 41.88], [2.3, 0.95, 41.31], [0.08, 5.68, 40.89], [2.41, 4.96, 40.33], [3.73, 3.11, 40.32], [1.4, 2.52, 39.63], [3.63, 0.96, 39.49], [0.19, 4.82, 38.78], [1.5, 0.37, 38.79], [2.3, 4.1, 38.22], [0.08, 2.53, 37.8], [2.41, 1.81, 37.24], [3.73, 6.26, 37.23], [1.4, 5.68, 36.54], [3.63, 4.11, 36.4], [0.19, 1.67, 35.69], [1.5, 3.52, 35.7], [2.3, 0.95, 35.13], [0.08, 5.68, 34.71], [2.41, 4.97, 34.15], [3.72, 3.1, 34.16], [1.4, 2.53, 33.47], [3.62, 0.95, 33.31], [0.18, 4.82, 32.6], [1.5, 0.37, 32.6], [2.32, 4.13, 32.05], [0.05, 2.54, 31.68], [2.41, 1.83, 31.11], [3.72, 6.23, 30.98], [1.39, 5.69, 30.34], [3.63, 4.07, 30.21], [0.15, 1.65, 29.56], [1.45, 3.54, 29.71], [2.33, 0.99, 29.05]], "largest_force_eV_per_A": 0.025}, "notes_on_the_results": {"warnings": ["Alone, the slab of FeSi has states deep in its gap, as a face that isn't fully reconstructed does. Its bare levels, the dipole and the work may therefore be far from a real surface's, and so may the line-up where the crystals hardly bond.", "The joined cell has next to no gap in r²SCAN, so the offsets depend on how the states there are filled."]}, "run_times": ["structure search with the learned potential PET-MAD and D3 (94 atoms): 131 s on 16 vCPUs (Intel Xeon).", "r²SCAN+rVV10 potentials and edges of a bulk crystal in our DFT code, 2 runs (3 to 8 atoms): 6 to 12 s each on 16 vCPUs (AMD EPYC, Intel Xeon).", "HSE06 band edges of a bulk crystal in our DFT code, 2 runs (3 to 8 atoms): 8 to 10 s each on 16 vCPUs (AMD EPYC).", "r²SCAN+rVV10 relaxation of a slab in our DFT code, 3 runs (30 to 94 atoms): 102 to 406 s each on 16 vCPUs (AMD EPYC).", "r²SCAN+rVV10 single point of a slab in our DFT code, 3 runs (30 to 94 atoms): 26 to 254 s each on 16 vCPUs (AMD EPYC)."]}